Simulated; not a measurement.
{"property": "how strain changes a point defect's energies", "host": "wurtzite ZnO", "formula": "ZnO", "defect": "P on a site of O", "symbol": "P_O", "method": "Plane-wave PAW DFT, in a supercell of 300 sites with one k-point at Γ, Gaussian smearing of 0.01 eV and no symmetry, at 0 K and without vibrations, dispersion or spin–orbit coupling. Each charge starts from its own lowest site, structure and spin, which a search of many sites, rebonded shapes and random moves had found in r²SCAN and HSE06, without strain. HSE06 relaxed the atoms to 0.005 eV/Å without strain, and to 0.01 at each strain of the series. DD-r²SCAN and r²SCAN each moved the atoms again, without strain. Each method has its own lattice and elastic constants, and its cutoff's middle is 510 eV in HSE06, 570 eV in DD-r²SCAN and 570 eV in r²SCAN. DD-r²SCAN is a dielectric-dependent global hybrid on r²SCAN, whose 23.1% of exact exchange is the inverse of r²SCAN's optical permittivity. Each relaxed cell was searched for lower electronic states, with an open shell's net spin held. A strained one starts from the unstrained structure and magnetic order, so another form may come lower under strain. Dipoles come from the stress less the perfect supercell's, averaged over the defect's own symmetry. Charged formation energies have Kumagai and Oba's correction, with r²SCAN's static permittivity and its slope in the strain. Their dipoles take the band edge's own slope, in place of the program's estimated offset.", "known_error": "Against measurements, and as a share of their mean size, HSE06 missed the volumes of 12 dopants in Si, Ge, GaAs and diamond by 20% on average, the pressure shifts of 16 levels in Si, Ge, GaAs and InP by 19%, and the traceless dipoles of 6 defects in Si and diamond by 26%, with every clear sign right. Most of those levels' shifts are largely the band's own. No other host was checked, and so no oxide or nitride.", "definitions": "Strain and stress are positive in tension. The conventional cell's a lies along x and its b in the plane of x and y, and tensors are listed as xx, yy, zz, yz, xz and xy. The elastic dipole is minus the formation energy's slope in the strain, with the atoms' chemical potentials fixed. The relaxation volume is that energy's slope in the pressure, where 1 Å³ is 6.24 meV/GPa. It's the crystal's change of volume at a fixed number of sites. An atom's listed neighbours are only its nearest, and may leave out bonds that are over about a tenth longer. A charged defect's values depend on where its electrons go, and have the Fermi level tied to the valence band's top unless they name the conduction band. Where a strain splits either edge, dipoles and slopes take its mean, while the series takes the highest valence state and the lowest conduction one. Under biaxial strain the crystal is a film on the named plane with a free face, and under uniaxial stress a bar along the named direction with free sides, both by linear elasticity. Slopes are for the printed orientation under each equivalent plane or direction. The series takes at each sign the one that lowers the energy most, as if the defect could turn. Each charge is oriented and turned by itself, so the difference of two charges' printed slopes needn't be a level's. The values hold only for the printed form and its copies under the host's symmetry. Any form on an unlike site or along an unlike bond (basal instead of along c, or the reverse) wasn't strained, though it can lie close in energy and have slopes of the other sign.", "notes": ["By the search it can also take the charge +3, +5, +6 and +7, at which it wasn't strained.", "At a biaxial strain of -1% in HSE06, the charge 0 may have changed its form, as its energy is 18 meV lower than the stresses account for.", "At a biaxial strain of +1% in HSE06, the charge 0 may have changed its form, as its energy is 16 meV lower than the stresses account for."], "host_crystal": {"space_group": "P6_3mc", "a_b_c_Å": {"HSE06": [3.249, 3.249, 5.221], "DD-r²SCAN": [3.226, 3.226, 5.176], "r²SCAN": [3.236, 3.236, 5.211]}, "volume_per_atom_Å3": {"HSE06": 11.94, "DD-r²SCAN": 11.66, "r²SCAN": 11.81}, "bulk_modulus_GPa": {"HSE06": 145, "DD-r²SCAN": 158, "r²SCAN": 150}, "elastic_constants_in_HSE06_GPa": {"C11": 213, "C12": 121, "C13": 105, "C33": 219, "C44": 43, "C66": 46}, "band_gap_eV": {"HSE06": 2.52, "DD-r²SCAN": 3.41, "r²SCAN": 1.26}, "gap_under_pressure_meV_per_GPa": {"HSE06": 16.1, "DD-r²SCAN": 15.4, "r²SCAN": 10.3}, "dipole_to_add_per_unit_charge_for_the_conduction_band_in_HSE06_eV": [1.6, 1.6, 3.6, 0.0, 0.0, 0.0]}, "states": [{"charge": 0, "net_spin_μB": 1, "structure_in_HSE06": {"point_group_within_0.04_Å": "m", "in_words": "One P has 4 Zn at 2.26 to 2.30 Å, and lies on a site of O, which in the perfect crystal has 4 neighbours at a mean 1.98 Å. The host's other largest moves are Zn by 0.34 Å and Zn by 0.30 Å. The largest moments, in μB, are 0.49 on P.", "nearest_atoms_Å": ["P 0.00 0.00 0.00", "Zn 1.82 1.06 0.82", "Zn -1.84 1.13 0.69", "Zn 0.05 -2.15 0.70", "Zn -0.10 -0.05 -2.29"]}, "Bader_charges_and_volumes_in_HSE06": "P -0.77 e and 23.0 Å³; the perfect host's O -1.31 e and 13.4 Å³; the perfect host's Zn +1.31 e and 10.4 Å³", "elastic_dipole_eV": {"HSE06": [12.1, 13.2, 12.2, 0.7, 1.2, -0.9], "DD-r²SCAN": [13.4, 14.2, 12.5, 0.8, 1.3, -0.8], "r²SCAN": [11.2, 12.5, 13.0, 0.4, 0.7, -1.1]}, "relaxation_volume_Å3": {"HSE06": 13.8, "DD-r²SCAN": 13.5, "r²SCAN": 13.0}, "slopes_of_the_formation_energy": {"meV_per_%_of_biaxial_strain": {"(0 0 1)": {"HSE06": -137, "DD-r²SCAN": -148, "r²SCAN": -105}}, "meV_per_%_of_strain_under_uniaxial_stress": {"[1 0 0], [1 1 0]": {"HSE06": -31, "DD-r²SCAN": -34, "r²SCAN": -18}, "[0 1 0]": {"HSE06": -54, "DD-r²SCAN": -53, "r²SCAN": -47}}}}, {"charge": -1, "net_spin_μB": 0, "structure_in_HSE06": {"point_group_within_0.1_Å": "3m", "in_words": "One P has 4 Zn at 2.21 to 2.23 Å, and lies on a site of O, which in the perfect crystal has 4 neighbours at a mean 1.98 Å.", "nearest_atoms_Å": ["P 0.00 0.00 0.00", "Zn 1.82 1.05 0.71", "Zn -1.82 1.05 0.71", "Zn 0.00 -2.10 0.71", "Zn 0.00 0.00 -2.23"]}, "Bader_charges_and_volumes_in_HSE06": "P -1.04 e and 23.1 Å³", "elastic_dipole_eV": {"HSE06": [12.3, 12.3, 13.0, 0.0, 0.0, 0.0], "DD-r²SCAN": [12.8, 12.8, 13.5, 0.0, 0.0, 0.0], "r²SCAN": [11.5, 11.5, 12.3, 0.0, 0.0, 0.0]}, "relaxation_volume_Å3": {"HSE06": 13.9, "DD-r²SCAN": 13.3, "r²SCAN": 12.6}, "relaxation_volume_with_the_Fermi_level_at_the_conduction_band_Å3": {"HSE06": 11.3, "DD-r²SCAN": 10.8, "r²SCAN": 10.9}, "slopes_of_the_formation_energy": {"meV_per_%_of_biaxial_strain": {"(0 0 1)": {"HSE06": -121, "DD-r²SCAN": -118, "r²SCAN": -105}}, "meV_per_%_of_strain_under_uniaxial_stress": {"[1 0 0], [1 1 0], [0 1 0]": {"HSE06": -34, "DD-r²SCAN": -32, "r²SCAN": -28}}}}], "levels": [{"transition": "(0/-1)", "above_the_valence_band_eV": {"HSE06": 1.81, "DD-r²SCAN": 2.28, "r²SCAN": 1.01}, "growth_of_its_distance_from_the_valence_band_meV_per_GPa": {"HSE06": 0, "DD-r²SCAN": -2, "r²SCAN": -3}, "growth_of_its_distance_from_the_conduction_band_meV_per_GPa": {"HSE06": 16, "DD-r²SCAN": 17, "r²SCAN": 13}}], "agreement_of_the_methods": "Each of the defect's volumes and slopes has 3 methods. Of the 9 that aren't close to zero, they agree on every sign, and their range is a median 13% of the largest size.", "series_in_HSE06": {"hydrostatic_pressure": {"volume_change_%": [-1.5, 0.0, 1.5], "pressure_GPa": [2.25, 0.0, -2.1], "band_gap_eV": [2.559, 2.524, 2.489], "charge_0": {"change_in_formation_energy_meV": [190, 0, -186], "mean_distance_from_P_to_its_4_nearest_Zn_Å": [2.265, 2.274, 2.284]}, "charge_-1": {"change_in_formation_energy_meV": [188, 0, -186], "mean_distance_from_P_to_its_4_nearest_Zn_Å": [2.211, 2.219, 2.226]}, "(0/-1)_above_the_valence_band_eV": [1.812, 1.814, 1.813]}, "biaxial_strain_on_(0 0 1)": {"strain_%": [-2.0, -1.0, 0.0, 1.0, 2.0], "stress_GPa": [-4.88, -2.39, 0.0, 2.27, 4.43], "volume_change_per_unit_strain": 1.04, "band_gap_eV": [2.508, 2.519, 2.524, 2.523, 2.516], "rise_of_the_valence_top_beyond_its_mean_slope_meV": [2, 1, 0, 1, 3], "charge_0": {"change_in_formation_energy_meV": [179, 94, 0, -175, -353], "mean_distance_from_P_to_its_4_nearest_Zn_Å": [2.263, 2.27, 2.274, 2.29, 2.299]}, "charge_-1": {"change_in_formation_energy_meV": [225, 117, 0, -126, -262], "mean_distance_from_P_to_its_4_nearest_Zn_Å": [2.207, 2.212, 2.219, 2.226, 2.235]}, "(0/-1)_above_the_valence_band_eV": [1.859, 1.836, 1.814, 1.863, 1.905]}, "uniaxial_stress_along_[1 0 0]_unless_another_is_named": {"strain_%": [-1.0, 0.0, 1.0], "stress_GPa": [-1.33, 0.0, 1.3], "volume_change_per_unit_strain": 0.29, "band_gap_eV": [2.506, 2.524, 2.507], "rise_of_the_valence_top_beyond_its_mean_slope_meV": [17, 0, 16], "charge_0": {"direction": ["[1 0 0]", null, "[0 1 0]"], "change_in_formation_energy_meV": [-3, 0, -55], "mean_distance_from_P_to_its_4_nearest_Zn_Å": [2.275, 2.274, 2.276]}, "charge_-1": {"change_in_formation_energy_meV": [15, 0, -52], "mean_distance_from_P_to_its_4_nearest_Zn_Å": [2.217, 2.219, 2.221]}, "(0/-1)_above_the_valence_band_eV": [1.832, 1.814, 1.816]}}, "run_times": ["HSE06 relaxation and search for lower states of the perfect supercell, in the DFT code (300 atoms): 42 s on one H200.", "HSE06 relaxation and search for lower states, in the DFT code, 3 runs (300 atoms): 54 to 76 s each on one H200.", "HSE06 relaxations and searches for lower states under strain of the perfect supercell, in the DFT code, 4 runs (300 atoms): 83 to 149 s each on one H200.", "HSE06 relaxations and searches for lower states under strain, in the DFT code, 2 runs (300 atoms): 306 to 438 s each on one H200.", "DD-r²SCAN relaxation and search for lower states of the perfect supercell, in the DFT code (300 atoms): 66 s on one H200.", "DD-r²SCAN relaxation and search for lower states, in the DFT code, 2 runs (300 atoms): 84 to 127 s each on one H200.", "r²SCAN relaxation and search for lower states of the perfect supercell, in the DFT code (300 atoms): 86 s on 32 vCPUs (AMD EPYC).", "r²SCAN relaxation and search for lower states, in the DFT code, 2 runs (300 atoms): 138 to 248 s each on 32 vCPUs (AMD EPYC)."]}